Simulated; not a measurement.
{"material": "Fm-3m Co₂FeGa(111) on P-3m1 HfS₂(0001)", "family": "metals on semiconductors and insulators", "design": {"substrate": "HfS2", "film": "Co2FeGa", "fit": 1}, "method": "One abrupt interface between two stoichiometric slabs in vacuum, at 0 K, with the film strained to the substrate. Indices are on the axes of each space group's standard setting. Each crystal was relaxed beforehand in r²SCAN+rVV10 in VASP. The learned potential PET-MAD ranked its faces and endings, and with D3 chose the arrangement, and but for magnetic metals and some other magnets set the film's thinning and inner displacements and each slab's far face, which DFT holds as they are. r²SCAN+rVV10 in our DFT code (PAW, 480 eV, dipole correction) relaxed up to 6 Å on each side of the interface, and the same atoms of each slab alone, for up to three pairs of endings. The values are those of the pair with the highest work of separation less the cost of its two cuts, which is the potential's less what the bare slabs gain in DFT. Band edges are those of the unstrained bulk crystals in HSE06, plus any spin–orbit shift from r²SCAN in VASP, lined up by the atoms' potentials in each slab's middle, and followed to the interface along any field there.", "check_against_measurements": {"summary": "The barriers were compared with published measurements on 249 pairs, whatever face was measured and with a pair's two barriers related by its measured gap, and were 0.45 eV off for electrons and 0.53 for holes (root mean square), with the largest misses on wide gaps. Their differences between two substrates under one metal beat predicting none, though for electrons only narrowly without the gaps of over 5 eV, but those between two metals on one substrate didn't: they were 0.44 eV off against 0.38, though 70% of those measured at 0.2 eV or more had the right sign. The works were compared with those of 62 pairs, mostly from liquid drops on ceramics or glass and then raised by 28% (the median by which the solid metals' calculated surface energies exceed their liquids' measured surface tensions), and were 0.76 J/m² too high on average, most of all on nitrides, SiC and diamond, and their differences were worse than predicting none (1.04 against 0.54 J/m²). The dipole is unchecked. Where two metals' barriers were calculated to differ by 0.65 eV or more, the measured difference was typically a third of that, so a ranking of metals is the calculation's, and may not hold in real contacts. The 25 electron barriers that were calculated at 0.6 eV or less, with 1.5 eV or more for holes, were 0.5 eV too low on average. About a fifth of the library was added after this comparison: most of its magnets, ordered alloys and semimetals, every crystal of over 24 atoms, and those with Pr, Nd or a noble gas. Eleven electron barriers with those metals, seven of them Cr's, were then 0.77 eV off, or 0.43 without Cr on BN, which was 2.2 eV too low. Three more were stopped unfinished.", "properties": {"electron barrier": {"bar": "missed, with an error in a change of substrate of 0.63 eV, against a bar of 0.40 and 1.31 for predicting no change", "least_change_taken_as_resolved": "0.65 eV"}, "hole barrier": {"bar": "missed, with an error in a change of substrate of 0.80 eV, against a bar of 0.40 and 1.71 for predicting no change", "least_change_taken_as_resolved": "0.8 eV"}}, "failed": {"a barrier's change between two metals on one substrate": "an error of 0.44 eV, against a bar of 0.40 and 0.38 for predicting no change", "work of separation": "an error in a change of 1.04 J/m², against a bar of 0.45 and 0.54 for predicting no change"}}, "known_limit": "Against measurements of liquid metals on crystals with a gap, this method's works of separation did worse than predicting no change. They are those of ideal, clean faces, and can be many times the measured ones, above all on diamond, SiC and nitrides.", "warnings": ["r²SCAN often makes a magnetic metal's moments too large, as it may Co₂FeGa's.", "Nothing tests how far the two crystals would react in time, or whether this interface could be grown. Other faces, endings or oxygen contents can give very different values."], "caution": "Some of these results are doubtful; see the notes after them.", "substrate": {"formula": "HfS2", "space_group": "P-3m1", "lattice_lengths_A": [3.63, 3.63, 5.885], "face": "(0001)", "cells_in_the_ending": 1, "outer_planes_before_relaxing": "S, Hf at 1.4 Å, S at 2.9 Å", "on_the_relaxed_bare_face": "each element's outermost atom lies at a depth of 0.0 Å for S and 1.4 Å for Hf", "hse06_gap_eV": 1.85, "r2scan_rvv10_gap_without_spin_orbit_coupling_eV": 1.33, "spin_orbit_coupling_included": true, "bare_ionisation_energy_eV": 6.81, "bare_electron_affinity_eV": 4.96}, "film": {"formula": "Co2FeGa", "space_group": "Fm-3m", "lattice_lengths_A": [5.653, 5.653, 5.653], "face": "(111)", "cells_in_the_ending": 1, "outer_planes_before_relaxing": "Co, Fe at 0.8 Å, Co at 1.6 Å, Ga at 2.4 Å", "on_the_relaxed_bare_face": "each element's outermost atom lies at a depth of 0.0 Å for Co, 0.8 Å for Fe and 2.3 Å for Ga", "note": "The lattice lengths are the unstrained crystal's, and the bare levels the strained film's.", "bare_work_function_eV": 4.35}, "fit": "3 cells of Co₂FeGa(111) on 4 of HfS₂(0001), with [11-2] along [11-20], in 45.6 Å² and 96 atoms; the film is strained by +4.9% and +4.9% in the plane and −5.3% along its normal", "values": {"electron_barrier_eV": 0.23, "hole_barrier_eV": 1.62, "work_of_separation_J_per_m2": 1.51, "shortest_distance_across_A": 2.12, "interface_dipole_eV": -0.84}, "standard_errors": {"electron_barrier_eV": 0.2, "hole_barrier_eV": 0.2, "interface_dipole_eV": 0.2}, "definitions": {"electron_barrier_eV": "The substrate's conduction edge less the Fermi level.", "hole_barrier_eV": "The Fermi level less the substrate's valence edge.", "work_of_separation_J_per_m2": "The energy to part the interface into two relaxed slabs, with the film still strained.", "shortest_distance_across_A": "The shortest distance between an atom of the substrate and one of the film.", "interface_dipole_eV": "How far joining raises the film's levels against the substrate's, from where a common vacuum level puts them.", "standard_errors": "Rough allowances for tied endings, a field in a slab, charge in r²SCAN's bands or a semimetal's gap on the k-mesh. They aren't statistical, and leave out the method's own error."}, "search": ["the learned potential PET-MAD, with D3's dispersion, relaxed 32 placings of 2 pairs of endings, and has a work of separation of 1.77 J/m² for this one", "HfS₂ ends, before relaxing and in one cell of its face, in S, Hf at 1.4 Å, S at 2.9 Å", "Co₂FeGa ends, before relaxing and in one cell of its face, in Co, Fe at 0.8 Å, Co at 1.6 Å, Ga at 2.4 Å", "the potential has no spin, and was given Ni in place of Co and Cr in place of Fe", "in the search, magnetic Co₂FeGa kept its bulk's structure throughout"], "other_endings": ["in the same DFT with Co₂FeGa ending in Ga, Co at 0.8 Å, Fe at 1.6 Å, Co at 2.4 Å, which ranks 1.11 J/m² behind: electron barrier 0.27 eV, hole barrier 1.58 eV, dipole −0.46 eV and work of separation 0.50 J/m², with a bare work function of 4.77 eV for Co₂FeGa and Ga–S nearest across (its joined cell's furthest atom, of Fe, moved 0.29 Å; less sure, for charge in r²SCAN's own bands)"], "bonding": "shortest distance across 2.12 Å (Co–S, the film's atom first); contacts within 1.17 times their covalent radii and 0.7 Å of both atoms' shortest: Co–S 15.3 per nm² at 2.12–2.31 Å, Fe–S 6.6 per nm² at 2.40–2.44 Å, Co–Hf 6.6 per nm² at 2.77–2.82 Å", "magnetism": ["bulk Co₂FeGa is ferromagnetic, with 1.2 µB on Co and 2.9 µB on Fe and 5.1 µB for each formula unit, which came lowest from 10 collinear starts in VASP's r²SCAN before it was relaxed, by 144 meV for each magnetic atom; longer and non-collinear orders weren't tried, and the real crystal's may differ", "in our DFT code's spheres, which differ from VASP's, its magnetic atoms nearest the interface have 2.9 to 3.0 µB on Fe and 1.2 to 1.3 µB on Co, against 3.0 µB on Fe and 2.0 µB on Co at the bare face; inside the slab they have 3.0 µB on Fe and 1.4 µB on Co", "with spins started as in the bulk, the joined cell has 64.1 µB, and its parts 68.6"], "moments_of_the_structures_atoms_bohr_magnetons": [-0.0, 0.0, -0.0, -0.0, 0.0, -0.0, -0.0, -0.0, -0.0, -0.0, -0.06, 0.03, -0.0, 0.0, -0.0, -0.0, 0.0, -0.0, -0.0, -0.0, -0.0, -0.0, -0.06, 0.0, 0.0, 0.0, -0.0, -0.0, 0.0, -0.0, -0.0, 0.0, -0.0, -0.0, -0.04, -0.0, -0.0, 0.0, -0.0, 0.0, 0.0, -0.0, -0.0, -0.0, -0.0, -0.01, -0.08, 0.0, -0.09, 1.5, 2.96, 1.47, -0.05, 1.4, 2.97, 1.35, -0.05, 1.45, 3.03, 1.48, -0.05, 1.78, 2.96, 1.19, -0.09, 1.5, 2.96, 1.47, -0.05, 1.4, 2.97, 1.36, -0.05, 1.45, 3.03, 1.48, -0.05, 1.72, 3.0, 1.17, -0.09, 1.5, 2.96, 1.47, -0.05, 1.4, 2.98, 1.38, -0.05, 1.45, 3.02, 1.48, -0.05, 1.12, 2.94, 1.26], "structure": {"cell_A": [[7.26, 0.0, 0.0], [-3.63, 6.287, 0.0], [0.0, 0.0, 48.0]], "symbols": "S Hf S S Hf S S Hf S S Hf S S Hf S S Hf S S Hf S S Hf S S Hf S S Hf S S Hf S S Hf S S Hf S S Hf S S Hf S S Hf S Ga Co Fe Co Ga Co Fe Co Ga Co Fe Co Ga Co Fe Co Ga Co Fe Co Ga Co Fe Co Ga Co Fe Co Ga Co Fe Co Ga Co Fe Co Ga Co Fe Co Ga Co Fe Co Ga Co Fe Co", "substrate_atoms": 48, "positions_from_the_learned_potential_A": [[1.81, 1.04, 7.17], [3.62, 6.27, 8.61], [-0.0, 2.09, 10.04], [1.81, 1.05, 13.05], [0.0, 0.0, 14.49], [-0.0, 2.1, 15.93], [1.81, 1.05, 18.94], [0.0, 0.0, 20.38], [-0.0, 2.1, 21.81], [1.76, 1.02, 24.75], [3.55, 6.27, 26.19], [-0.01, 2.1, 27.61], [-0.0, 4.18, 7.17], [5.44, 3.13, 8.61], [-1.82, 5.23, 10.04], [-0.0, 4.19, 13.05], [5.44, 3.14, 14.49], [-1.81, 5.24, 15.93], [-0.0, 4.19, 18.94], [5.44, 3.14, 20.38], [-1.81, 5.24, 21.81], [0.05, 4.16, 24.74], [-1.79, 3.21, 26.17], [-1.83, 5.4, 27.65], [5.44, 1.04, 7.17], [-0.01, 6.27, 8.61], [3.63, 2.09, 10.04], [5.44, 1.05, 13.05], [3.63, 0.0, 14.49], [3.63, 2.1, 15.93], [5.44, 1.05, 18.94], [3.63, 0.0, 20.38], [3.63, 2.1, 21.81], [5.45, 1.1, 24.74], [3.63, 0.0, 26.03], [3.79, 2.03, 27.64], [3.63, 4.18, 7.17], [1.81, 3.13, 8.61], [1.81, 5.23, 10.04], [3.63, 4.19, 13.05], [1.81, 3.14, 14.49], [1.81, 5.24, 15.93], [3.63, 4.19, 18.94], [1.81, 3.14, 20.38], [1.81, 5.24, 21.81], [3.62, 4.19, 24.76], [1.86, 3.08, 26.19], [1.67, 5.14, 27.65], [2.44, 6.28, 40.83], [3.65, 4.18, 40.05], [4.86, 2.09, 39.28], [2.44, 6.28, 38.51], [3.65, 4.18, 37.74], [4.86, 2.09, 36.96], [2.44, 6.28, 36.19], [3.65, 4.18, 35.42], [4.86, 2.09, 34.65], [2.44, 6.28, 33.88], [3.65, 4.18, 33.1], [4.86, 2.09, 32.33], [2.44, 6.28, 31.56], [3.65, 4.18, 30.79], [-2.4, 6.28, 30.01], [2.44, 6.28, 29.24], [2.44, 2.09, 40.83], [0.02, 6.28, 40.05], [1.23, 4.18, 39.28], [2.44, 2.09, 38.51], [0.02, 6.28, 37.74], [1.23, 4.18, 36.96], [2.44, 2.09, 36.19], [0.02, 6.28, 35.42], [1.23, 4.18, 34.65], [2.44, 2.09, 33.88], [0.02, 6.28, 33.1], [1.23, 4.18, 32.33], [2.44, 2.09, 31.56], [0.02, 6.28, 30.79], [4.86, 2.09, 30.01], [2.44, 2.09, 29.24], [-1.19, 4.18, 40.83], [0.02, 2.09, 40.05], [-2.4, 6.28, 39.28], [-1.19, 4.18, 38.51], [0.02, 2.09, 37.74], [-2.4, 6.28, 36.96], [-1.19, 4.18, 36.19], [0.02, 2.09, 35.42], [-2.4, 6.28, 34.65], [-1.19, 4.18, 33.88], [0.02, 2.09, 33.1], [-2.4, 6.28, 32.33], [-1.19, 4.18, 31.56], [0.02, 2.09, 30.79], [1.23, 4.18, 30.01], [-1.19, 4.18, 29.24]], "relaxed_positions_A": [[1.81, 1.04, 7.17], [3.62, 6.27, 8.61], [-0.0, 2.09, 10.04], [1.81, 1.05, 13.05], [0.0, 0.0, 14.49], [0.0, 2.1, 15.93], [1.81, 1.05, 18.94], [0.0, 0.0, 20.38], [0.0, 2.1, 21.81], [1.68, 1.1, 24.79], [3.57, 6.27, 26.3], [0.02, 2.07, 28.13], [-0.0, 4.18, 7.17], [5.44, 3.13, 8.61], [-1.82, 5.23, 10.04], [0.0, 4.19, 13.05], [5.44, 3.14, 14.49], [-1.81, 5.24, 15.93], [0.0, 4.19, 18.94], [5.44, 3.14, 20.38], [-1.81, 5.24, 21.81], [0.01, 4.04, 24.8], [-1.8, 3.17, 26.34], [-1.73, 5.39, 27.57], [5.44, 1.04, 7.17], [-0.01, 6.27, 8.61], [3.63, 2.09, 10.04], [5.44, 1.05, 13.05], [3.63, 0.0, 14.49], [3.63, 2.1, 15.93], [5.44, 1.05, 18.94], [3.63, 0.0, 20.38], [3.63, 2.1, 21.81], [5.52, 1.12, 24.78], [3.61, -0.02, 25.83], [3.72, 1.87, 27.57], [3.63, 4.18, 7.17], [1.81, 3.13, 8.61], [1.81, 5.23, 10.04], [3.63, 4.19, 13.05], [1.81, 3.14, 14.49], [1.81, 5.24, 15.93], [3.63, 4.19, 18.94], [1.81, 3.14, 20.38], [1.81, 5.24, 21.81], [3.61, 4.17, 24.92], [1.82, 3.09, 26.38], [1.59, 5.27, 27.59], [2.5, 6.3, 40.7], [3.71, 4.2, 39.93], [4.92, 2.11, 39.16], [2.5, 6.3, 38.39], [3.71, 4.2, 37.62], [4.92, 2.11, 36.84], [2.5, 6.3, 36.07], [3.71, 4.2, 35.3], [4.92, 2.11, 34.53], [2.5, 6.3, 33.7], [3.72, 4.2, 32.89], [4.91, 2.11, 32.08], [2.51, 6.33, 31.32], [3.71, 4.2, 30.45], [-2.3, 6.18, 29.77], [2.69, 6.51, 28.95], [2.5, 2.11, 40.7], [0.08, 6.3, 39.93], [1.29, 4.2, 39.16], [2.5, 2.11, 38.39], [0.08, 6.3, 37.62], [1.29, 4.2, 36.84], [2.5, 2.11, 36.07], [0.08, 6.3, 35.3], [1.29, 4.2, 34.53], [2.51, 2.11, 33.69], [0.08, 6.3, 32.88], [1.3, 4.21, 32.1], [2.47, 2.1, 31.31], [0.08, 6.31, 30.46], [4.8, 2.13, 29.75], [2.15, 2.16, 28.96], [-1.13, 4.2, 40.7], [0.08, 2.11, 39.93], [-2.34, 6.3, 39.16], [-1.13, 4.2, 38.39], [0.08, 2.11, 37.62], [-2.34, 6.3, 36.84], [-1.13, 4.2, 36.07], [0.08, 2.11, 35.3], [-2.34, 6.3, 34.53], [-1.12, 4.2, 33.69], [0.08, 2.11, 32.89], [-2.33, 6.29, 32.09], [-1.11, 4.19, 31.3], [0.07, 2.1, 30.44], [1.37, 4.31, 29.78], [-0.99, 3.93, 28.93]], "largest_force_eV_per_A": 0.059}, "notes_on_the_results": {"warnings": ["The Fermi level has reached r²SCAN's own conduction band, whose carriers hold it back, so the barriers are less sure. The edges are read just behind the relaxed atoms."]}, "run_times": ["structure search with the learned potential PET-MAD and D3 (96 atoms): 100 s on 16 vCPUs (AMD EPYC).", "r²SCAN+rVV10 potentials and edges of a bulk crystal in our DFT code (3 atoms): 5 s on 16 vCPUs (AMD EPYC).", "HSE06 band edges of a bulk crystal in our DFT code (3 atoms): 8 s on 16 vCPUs (AMD EPYC).", "r²SCAN+rVV10 relaxation of a slab in our DFT code, 9 runs (48 to 96 atoms): 23 to 10,905 s each on 16 vCPUs (AMD EPYC, Intel Xeon).", "r²SCAN+rVV10 single point of a slab in our DFT code, 2 runs (96 atoms): 916 to 4,044 s each on 60 vCPUs (AMD EPYC, Intel Xeon).", "r²SCAN+rVV10 single point of a slab in our DFT code, 3 runs (48 atoms): 37 to 942 s each on 16 vCPUs (AMD EPYC)."]}